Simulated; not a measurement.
{"formula": "Hf3Pd2Pt", "space_group": "P2_1/m", "property": "plasma frequency and Fermi velocity", "method": {"name": "r²SCAN", "program": "The DFT code and BoltzTraP2 26.3.1", "known_error": "In our tests on 28 metals, its plasma frequencies missed the measured ones by 13% in the median and were mostly too high, most of all in the magnets Fe and FeSn, at 1.7 and 2.6 times the measured."}, "notes": ["BoltzTraP2 interpolated the bands from 5258 irreducible k-points. The sums over the Fermi surface are at 300 K, without spin–orbit coupling. The plasma frequency is Drude's, unscreened. All electrons are taken to have one mean free path λ, which isn't calculated. Correlations that make electrons heavier are left out."], "structure": {"cell": {"a": 5.379, "b": 4.389, "c": 9.466, "beta": 95.41}, "sites": [["Hf", "2e", 0.1008, 0.25, 0.2832], ["Hf", "2e", 0.236, 0.25, 0.9541], ["Hf", "2e", 0.3769, 0.25, 0.6186], ["Pd", "2e", 0.5996, 0.25, 0.1997], ["Pd", "2e", 0.8484, 0.25, 0.5282], ["Pt", "2e", 0.7349, 0.25, 0.8615]], "relaxed_in": "r²SCAN", "starting_structure": "a guess, made by putting other elements into another crystal's structure, and relaxing or resizing it with learned potentials"}, "values": {"plasma_frequency_eV": 2.6, "rms_fermi_velocity_1e5_m_per_s": 2.77, "resistivity_times_mean_free_path_1e-16_ohm_m2": 22.4, "lowest_plasma_frequency_eV": 2.44, "highest_plasma_frequency_eV": 2.68, "resistivity_times_mean_free_path_along_best_axis_1e-16_ohm_m2": 21.1, "resistivity_times_mean_free_path_along_worst_axis_1e-16_ohm_m2": 23.5}, "ground_state": {"method": "r²SCAN", "program": "dft", "energy_above_hull_meV_per_atom": 5, "magnetic_order": "none"}, "notes_on_the_results": {"notes": ["The plasma frequency is 2.68 eV along b, 2.66 at 2° from [10−1] and 2.44 at 27° from the normal to the bc plane, with a root mean square of 2.60. On their own k-mesh, these sums have 0.62 states per eV and atom at the Fermi level.", "The resistivity times λ is 21.1 × 10⁻¹⁶ Ω m² at 8° from [10−1], 22.7 along b and 23.5 at 23° from [101], with a harmonic mean of 22.4."]}, "run_times": {"this_property": ["r²SCAN single point with band energies, 15 runs (12 atoms, 216 k-points): from 17 s (bands at 99 k-points) to 2.0 min (bands at 956 k-points) on 16 vCPUs, summing to 12 min.", "BoltzTraP2, band interpolation and Boltzmann transport, 4 runs (12 atoms, 7 bands): from 2 s (99 irreducible k-points) to 16 s (1,912 irreducible k-points) on 4 vCPUs (AMD EPYC), summing to 24 s.", "BoltzTraP2, band interpolation and Boltzmann transport (12 atoms, 7 bands, 5,258 irreducible k-points): 64 s on 32 vCPUs (Intel Xeon).", "Together these used 3.7 vCPU-hours."]}}